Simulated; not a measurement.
{"what": "One Cl atom of 5 eV hits bare Si(100), with buckled dimers (p(2×2)), after adding 13.5 F per nm², along the normal, as an ion from a plasma would", "aimed_at": "a point 0.1 Å from the highest Si atom", "series": "Other records change one of the energy, the projectile, the angle, the aim and the surface.", "method": "Born–Oppenheimer dynamics on r²SCAN forces from plane-wave PAW DFT in VASP, at a cutoff of 400 eV, with the PAW files Si_GW, H_GW, F_GW_new and Cl_h, the Γ point, Gaussian smearing of 0.08 eV and no dipole correction. Our script moved the atoms by velocity Verlet, with a varying time step. The slab was relaxed in r²SCAN, to forces of 0.04 eV/Å, and starts at rest, with no thermal or zero-point motion. The Cl arrives as a neutral atom with 5 eV far from the surface, and stands for an ion that has been neutralised on its way in. It starts spin-polarised, and the total spin is free to change. The atoms at the slab's back are on weak springs, with friction and a mass of at least 16 daltons, so that they take up the shock as a deep solid would. Atoms over 6.1 Å to the side of the first contact have a weaker friction, which takes up what would have spread sideways, unless the projectile has touched them or they're off their sites. Spin-polarised states are tried as atoms come loose. They're also tried every 70 steps while a bond is broken. From 98 fs on, up to 32 more trials come every four steps while a recoil of B, C, N, O, S, Se, Mo or W that has been torn from its bonds has no moment, or has come back with a high spin (when a lower one is tried), and up to 20 of them every ten steps while a bond is broken and there's no spin. A torn recoil counts as loose. If a trial's state is lower, and the atom or group that gains the moment is loose, that gets the difference back as motion, having been pulled back by too high a state. Otherwise the difference is lost. Whatever comes clear of the slab is taken out of the cell, and its energy is corrected for the rest of its way by calculating it and the slab apart. The run ends 60 fs after the last atom had 1 eV or was on its way out, or at a limit of time or steps. It goes on for up to 510 fs after the hardest collision while a halogen, or a projectile heavier than He, is driven in and most of the energy is potential, since it may then rebound. If a bond has changed, an atom other than H is over 2 Å from its place, or the slab has gained or lost an atom, it's then relaxed with its back held, which is a sudden quench.", "surface": "The slab was cut from the bulk crystal, with 7 atomic layers and an H-capped back. The lowest 2 layers and their H are held. The p(2×2) buckling stands in for the real face's closely related c(4×2). The modified layer is the lowest of 15,369 structures that a search on learned potentials tried, of which r²SCAN+rVV10 in our DFT code relaxed and ranked the best. It needn't be the form that a plasma leaves. For this impact it was repeated sideways, to 2 times the area. The cell is Si₁₁₂F₃₂H₃₂, over 236 Å², and 10.9 Å thick. Here only 64 atoms count as its back, and the rest are free. Before the impact, as judged by distance, 32 of the cell's 32 F atoms are already bonded to the host (as 4 SiF, 8 SiF₂ and 4 SiF₃).", "known_errors": "This is one trajectory, and no yield or mean. The first collision changes smoothly with the aim and the energy, but what leaves and what damage stays can change wholly with a shift of a few tenths of an Å, as a real surface's vibrations would bring. The surface is undamaged, where one under a plasma is soon disordered. The electrons stay in their ground state, so an ion's neutralisation energy and any heating of the electrons are left out. Along the part of its path that lies no more than 1 Å outside the slab, Lindhard and Scharff's formula puts the projectile's loss to them at 0.1 eV (3% of its energy), which is only a rough guide for so slow an atom. The usual cells' sizes and frictions were tested with the learned potential NEP89 and a ZBL repulsion, on 780 impacts of Ar at 25 to 75 eV on 13 surfaces, against cells of about 800 to 1,500 atoms, which for the amorphous ones were wider but no deeper. The projectile's fate was the same in 97%, and the energy that it kept differed by a mean 0.4% of the impact's. Where either cell lost an atom off its top, both lost as many in about 70%. The counts of broken bonds differed by 28% of their mean. This sort of impact hasn't been checked against measurements.", "depths": "Depths count down from the host's top, which is the highest atom of its own elements in the slab at rest, outside any loose molecule, and are negative above that. Bonds are judged by distance.", "first_atoms_near_the_line_of_flight_in_r²SCAN": [{"atom": "F", "depth_Å": -0.78, "off_the_line_by_Å": 1.3, "bonded_to": "1 Si", "its_shortest_bond_Å": 1.6, "Bader_charge_e": -0.83}, {"atom": "F", "depth_Å": -0.59, "off_the_line_by_Å": 1.5, "bonded_to": "1 Si", "its_shortest_bond_Å": 1.59, "Bader_charge_e": -0.83}, {"atom": "Si", "depth_Å": 0.0, "off_the_line_by_Å": 0.1, "bonded_to": "2 Si and 2 F", "its_shortest_bond_Å": 1.59, "Bader_charge_e": 1.69}, {"atom": "Si", "depth_Å": 2.37, "off_the_line_by_Å": 0.18, "bonded_to": "4 Si", "its_shortest_bond_Å": 2.33}], "outcome_in_r²SCAN": "The Cl stays, and once relaxed lies 1.5 Å above the host's top, bonded to 1 Si (2.04 Å). Nothing leaves within 254 fs. Once relaxed, atoms of the slab that have moved by over 1 Å: none. The furthest move is 0.82 Å. Bonds between its remaining atoms that are broken: 1 Si–Si. New ones: none.", "the_trajectory_in_r²SCAN": {"fs": 254, "steps": 100, "the_projectile's_greatest_depth_Å": -1.39, "its_closest_approaches_Å": {"F": 2.09, "Si": 1.74}, "greatest_kinetic_energy_of_one_of_the_slab's_atoms_eV": {"Si": {"in_the_trajectory": 1.47, "from_a_head-on_collision_of_two_free_atoms": 4.93}, "F": {"in_the_trajectory": 1.66, "from_a_head-on_collision_of_two_free_atoms": 4.54}}, "where_the_energy_is_at_the_end_eV": {"the_motion_of_all_that_left": 0.0, "the_motion_of_all_that_stayed": 3.14, "potential_energy": 1.47, "taken_up_by_friction": 0.45, "lost_by_the_total's_error": -0.07}, "some_steps": {"columns": ["fs", "the projectile's depth, Å", "its kinetic energy, eV", "its nearest atom, Å", "the slab's kinetic energy, eV", "the potential energy, eV"], "rows": [[1.3, -3.81, 5.18, "F 3.29", 0.0, -0.18], [13.2, -3.18, 5.14, "F 2.73", 0.01, -0.15], [25.1, -2.56, 4.47, "F 2.27", 0.13, 0.41], [42.4, -1.9, 1.04, "Si 1.78", 2.54, 1.44], [44.7, -1.86, 0.67, "Si 1.74", 2.89, 1.49], [74.3, -2.1, 0.42, "Si 2.70", 2.03, 2.63], [116.3, -1.91, 0.4, "Si 2.54", 2.72, 1.92], [158.7, -1.42, 0.23, "Si 2.03", 2.76, 1.93], [201.5, -1.43, 0.34, "Si 2.14", 2.73, 1.71], [242.1, -1.51, 0.34, "Si 2.20", 2.96, 1.35]]}}, "the_hardest_collision": {"about": "The step with the greatest force on the projectile, before anything had left. Its potential energy counts from the slab at rest and the projectile far away, and is a single point in each method on r²SCAN's structures. ", "fs": 44.7, "depth_Å": -1.86, "nearest_atom": "Si", "distance_Å": 1.74, "r²SCAN_force_eV_per_Å": 13.8, "the_projectile's_kinetic_energy_eV": 0.67, "potential_energy_eV": {"r²SCAN": 1.49, "r²SCAN+rVV10": 1.35, "PBEsol": 1.03, "RPBE": 1.9, "HSE06": 1.74}, "the_methods'_spread": "0.87 eV, which is 17% of the impact's energy"}, "afterwards": {"about": "The slab was relaxed in r²SCAN to forces of 0.07 eV/Å, which can leave a few tenths of an eV of strain. The lasting energy is that of this slab over the untouched slab's and the free projectile's. The other methods' are single points on r²SCAN's structures. One k-point couples the damage to its periodic images, so each method's value includes +0.00 eV, by which a shifted 2×2 mesh changes r²SCAN's on the same structures.", "lasting_energy_eV (negative is downhill)": {"r²SCAN": -2.24, "r²SCAN+rVV10": -2.38, "PBEsol": -2.34, "RPBE": -1.79}, "methods_on_its_sign": "they agree", "net_moment_before_and_after_μB": [0.0, 1.0], "the_projectile's_place": "-3.26 -1.67 1.49"}, "starting_structure": {"about": "36 atoms at and beneath the first contact, relaxed in r²SCAN. All places are in Cartesian Å, with x and y from the aim, and z from the host's top. The line of flight crosses x = y = 0 at z = 0.00.", "cell": [[10.872, 10.872, 0.0], [-10.872, 10.872, 0.0], [0.0, 0.0, 24.9]], "r²SCAN_gap_on_these_k-points_eV": 1.62, "atoms": ["F -1.68 -3.01 0.98", "F 3.28 2.53 0.93", "F 1.29 -0.11 0.78", "F 1.56 -3.60 0.70", "F -0.86 1.23 0.59", "F -0.97 4.36 0.53", "F 4.32 -0.94 0.50", "F -3.47 1.03 0.39", "F 2.15 4.71 0.37", "F 4.20 -4.02 0.35", "Si -0.09 -0.03 0.00", "Si -1.03 -2.13 -0.19", "Si 2.54 3.30 -0.23", "F -4.46 -3.15 -0.53", "F 1.13 2.60 -0.54", "Si 1.05 -3.25 -0.78", "F -2.50 -4.98 -0.81", "Si -4.03 1.87 -0.85", "Si -1.37 4.74 -0.96", "F 2.97 0.66 -1.01", "Si 3.97 -0.62 -1.02", "Si 2.79 -2.31 -2.12", "Si -2.49 3.08 -2.14", "Si 0.28 -4.99 -2.16", "Si -5.19 0.40 -2.23", "Si 3.51 3.65 -2.31", "Si -1.87 -1.82 -2.35", "Si -0.17 -0.07 -2.37", "Si -3.75 -0.93 -3.48", "Si -1.14 1.74 -3.52", "Si -1.04 -3.63 -3.59", "Si 1.58 -0.97 -3.61", "Si 0.27 3.14 -4.81", "Si 2.95 0.48 -4.86", "Si -2.50 0.44 -4.92", "Si 0.29 -2.33 -5.00"]}, "run_times": ["r²SCAN relaxation in VASP (176 atoms): 3,871 s on 32 vCPUs (AMD EPYC).", "single points of a free atom or molecule in VASP, in several spin states (r²SCAN) (1 atoms): 28 s on 16 vCPUs (AMD EPYC).", "a leg of a r²SCAN trajectory in VASP, 4 runs (177 atoms): 7,318 to 7,912 s each on 32 vCPUs (AMD EPYC, Intel Xeon).", "r²SCAN relaxation in VASP, after an impact (177 atoms): 15,747 s on 32 vCPUs (AMD EPYC).", "single points in VASP (r²SCAN, r²SCAN+rVV10, PBEsol, RPBE), 3 runs (176 to 177 atoms): 600 to 896 s each on 32 vCPUs (AMD EPYC, Intel Xeon).", "single points of a free atom or molecule in VASP, in several spin states (r²SCAN, r²SCAN+rVV10, PBEsol, RPBE) (1 atoms): 68 s on 16 vCPUs (AMD EPYC).", "single point in VASP (r²SCAN), 2 runs (176 to 177 atoms): 701 to 1,262 s each on 32 vCPUs (AMD EPYC, Intel Xeon).", "r²SCAN single point in VASP, with Bader's charges by critic2 (176 atoms): 1,008 s on 32 vCPUs (AMD EPYC).", "single points in VASP (r²SCAN, HSE06), 2 runs (176 to 177 atoms): 1,582 to 4,572 s each on 32 vCPUs (AMD EPYC).", "single points of a free atom or molecule in VASP, in several spin states (r²SCAN, HSE06) (1 atoms): 41 s on 16 vCPUs (Intel Xeon)."]}